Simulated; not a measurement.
{"formula": "Y3Ni2Si4", "space_group": "C2/m", "property": "Bader charges", "method": {"name": "r²SCAN, with Bader's analysis of the density", "program": "our DFT code", "known_error": "In our tests on over 100 crystals, our DFT code's and VASP's mean charges of an element differed by 0.01 e in the median, and by about 0.3 e at most, in perchlorates, where our DFT code's match a calculation with all the electrons."}, "notes": ["A Bader charge is not an oxidation state: in a salt it's usually smaller, and in an alloy it also counts how the atoms share the space.", "Our own script averages the atoms' charges, and gives any maximum of the density on a bond between two like atoms of a non-metal or metalloid to those atoms.", "Electrons between the atoms, as in an electride, count as an atom's unless the density has a maximum there."], "caution": "The crystal's structure or ground state is in some doubt; see the notes after the results.", "values": {"mean_charges_e": {"Y": 1.73, "Ni": -1.05, "Si": -0.77}, "mean_basin_volumes_Å3": {"Y": 15.2, "Ni": 18.2, "Si": 20.9}}, "structure": {"cell": {"a": 10.671, "b": 3.945, "c": 7.981, "beta": 99.78}, "sites": [["Y", "2a", 0, 0, 0], ["Y", "4i", 0.3364, 0, 0.3388], ["Ni", "4i", 0.3917, 0, 0.7213], ["Si", "4i", 0.0573, 0, 0.3822], ["Si", "4i", 0.2814, 0, 0.9318]], "relaxed_in": "r²SCAN", "starting_structure": "a guess, made by putting other elements into another crystal's structure, and relaxing or resizing it with learned potentials"}, "ground_state": {"method": "r²SCAN", "program": "our DFT code", "energy_above_hull_meV_per_atom": 6, "magnetic_order": "none"}, "notes_on_the_results": {"notes": ["The remaining notes are on the crystal's structure and ground state.", "Learned potentials relaxed some other structures of this formula and put them higher, and DFT didn't calculate them, so one may still be lower."]}, "run_times": {"this_property": ["Our DFT code, r²SCAN single point with Bader charges (9 atoms, 600 k-points): 13 s on 16 vCPUs (AMD EPYC)."]}}